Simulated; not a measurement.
{"material": "P2₁/m Zn₃Mo₂O₉(001) on I4₁/a CaMoO₄(001)", "family": "junctions of semiconductors and insulators", "design": {"substrate": "CaMoO4", "film": "Zn3Mo2O9", "fit": 1}, "method": "One abrupt interface between two stoichiometric slabs in vacuum, at 0 K, with the film strained to the substrate. Indices are on the axes of each space group's standard setting. Each crystal was relaxed beforehand in r²SCAN+rVV10 in VASP. The learned potential PET-MAD ranked its faces and endings, and with D3 chose the arrangement, and but for magnetic metals and some other magnets set the film's thinning and inner displacements and each slab's far face, which DFT holds as they are. r²SCAN+rVV10 in our DFT code (PAW, 480 eV, dipole correction) relaxed up to 6 Å on each side of the interface, and the same atoms of each slab alone, for up to three pairs of endings. The values are those of the pair with the highest work of separation less the cost of its two cuts, which is the potential's less what the bare slabs gain in DFT. Band edges are those of the unstrained bulk crystals in HSE06, plus any spin–orbit shift from r²SCAN in VASP, lined up by the atoms' potentials in each slab's middle, and followed to the interface along any field there.", "check_against_measurements": {"summary": "The valence offsets were compared with published measurements on 103 pairs, whatever face was measured, and the conduction offsets on 40, many of them derived from measured gaps. They were 0.91 and 0.93 eV off (root mean square). Half of the valence offsets were within 0.38 eV, but 19 missed by over 1 eV, and the worst by 3.9 eV. Sorted afterwards, those with a face that is said to be made neutral by a partly filled plane, or with a warning of a field, did no better than predicting no change, and those with a gap of over 6 eV were about 1.2 eV off. The work and the dipole are unchecked. About a fifth of the library was added after this comparison: most of its magnets, ordered alloys and semimetals, every crystal of over 24 atoms, and those with Pr, Nd or a noble gas.", "properties": {"valence offset": {"bar": "missed, with a mean error in a change of 0.92 eV, against a bar of 0.35 and 1.76 for predicting no change", "least_change_taken_as_resolved": "0.95 eV"}, "conduction offset": {"bar": "missed, with a mean error in a change of 0.70 eV, against a bar of 0.35 and 1.42 for predicting no change", "least_change_taken_as_resolved": "0.95 eV"}}}, "known_limit": "Our DFT code often warns that a k-mesh, which is shifted off Γ, lacks the crystal's symmetry. For 107 bulk crystals with that warning, the HSE06 gaps were within 0.1 eV of VASP's. Its effect on the slabs is untested.", "warnings": ["Only those faces of Zn₃Mo₂O₉ that have small cells were tried, so it may have one of lower energy.", "Nothing tests how far the two crystals would react in time, or whether this interface could be grown. Other faces, endings or oxygen contents can give very different values."], "substrate": {"formula": "CaMoO4", "space_group": "I4_1/a", "lattice_lengths_A": [5.209, 5.209, 11.305], "face": "(001)", "cells_in_the_ending": 1, "outer_planes_before_relaxing": "O₂, CaMo at 1.0 Å, O₂ at 1.9 Å, O₂ at 2.8 Å", "on_the_relaxed_bare_face": "each element's outermost atom lies at a depth of 0.0 Å for O, 1.0 Å for Mo and 1.0 Å for Ca", "hse06_gap_eV": 4.82, "r2scan_rvv10_gap_without_spin_orbit_coupling_eV": 3.75, "spin_orbit_coupling_included": true, "bare_ionisation_energy_eV": 8.49, "bare_electron_affinity_eV": 3.67}, "film": {"formula": "Zn3Mo2O9", "space_group": "P2_1/m", "lattice_lengths_A": [7.721, 7.091, 8.348], "face": "(001)", "cells_in_the_ending": 1, "outer_planes_before_relaxing": "Zn₂O₂, O at 1.2 Å, Zn₂O₄ at 1.6 Å, Mo₂O at 2.1 Å", "on_the_relaxed_bare_face": "each element's outermost atom lies at a depth of 0.0 Å for O, 0.2 Å for Zn and 2.1 Å for Mo", "note": "The lattice lengths are the unstrained crystal's, and the bare levels the strained film's.", "hse06_gap_eV": 4.4, "r2scan_rvv10_gap_without_spin_orbit_coupling_eV": 3.17, "spin_orbit_coupling_included": true, "bare_ionisation_energy_eV": 7.29, "bare_electron_affinity_eV": 2.88}, "fit": "1 cell of Zn₃Mo₂O₉(001) on 2 of CaMoO₄(001), with [010] along [110], in 54.3 Å² and 168 atoms; the film is strained by +3.9% and −4.6% in the plane and +0.0% along its normal", "values": {"valence_offset_eV": 1.11, "conduction_offset_eV": 0.69, "work_of_separation_J_per_m2": 1.06, "shortest_distance_across_A": 2.11, "interface_dipole_eV": -0.09, "alignment": "staggered (type II), with the lower conduction edge in CaMoO₄ and the higher valence edge in Zn₃Mo₂O₉"}, "standard_errors": {}, "definitions": {"valence_offset_eV": "The film's valence edge less the substrate's.", "conduction_offset_eV": "The film's conduction edge less the substrate's.", "work_of_separation_J_per_m2": "The energy to part the interface into two relaxed slabs, with the film still strained.", "shortest_distance_across_A": "The shortest distance between an atom of the substrate and one of the film.", "interface_dipole_eV": "How far joining raises the film's levels against the substrate's, from where a common vacuum level puts them."}, "search": ["the learned potential PET-MAD, with D3's dispersion, relaxed 96 placings of 3 pairs of endings, and has a work of separation of 1.06 J/m² for this one", "CaMoO₄ ends, before relaxing and in one cell of its face, in O₂, CaMo at 1.0 Å, O₂ at 1.9 Å, O₂ at 2.8 Å", "Zn₃Mo₂O₉ ends, before relaxing and in one cell of its face, in Zn₂O₂, O at 1.2 Å, Zn₂O₄ at 1.6 Å, Mo₂O at 2.1 Å"], "other_endings": ["in the same DFT with Zn₃Mo₂O₉ ending in O, Zn₂O₄ at 0.4 Å, Mo₂O at 0.9 Å, O₂ at 2.4 Å, which ranks 0.08 J/m² behind: valence offset +1.29 eV, conduction offset +0.88 eV, dipole +0.55 eV and work of separation 0.97 J/m², with a bare ionisation energy of 7.74 eV for Zn₃Mo₂O₉ and Zn–O nearest across (its joined cell's furthest atom, of O, moved 1.58 Å; less sure, for a rearranged joined cell)", "in the same DFT with Zn₃Mo₂O₉ ending in O₂, Mo₂O at 1.9 Å, Zn₂O₄ at 2.4 Å, O at 2.8 Å (the cut goes through a plane of O₃, and leaves it partly filled, with O₂), which ranks 0.27 J/m² behind: valence offset +0.82 eV, conduction offset +0.41 eV, dipole +1.57 eV and work of separation 0.69 J/m², with a bare ionisation energy of 9.23 eV for Zn₃Mo₂O₉ and Zn–O nearest across (its joined cell's furthest atom, of O, moved 1.64 Å; less sure, for a rearranged joined cell)"], "bonding": "shortest distance across 2.11 Å (Zn–O, the film's atom first); contacts within 1.17 times their covalent radii and 0.7 Å of both atoms' shortest: Zn–O 3.7 per nm² at 2.11–2.13 Å, O–Ca 3.7 per nm² at 2.34–2.35 Å", "structure": {"cell_A": [[5.209, 5.209, 0.0], [-5.209, 5.209, 0.0], [0.0, 0.0, 56.0]], "symbols": "O O Ca Mo O O O O Ca Mo O O O O Ca Mo O O O O Ca Mo O O O O Ca Mo O O O O Ca Mo O O O O Ca Mo O O O O Ca Mo O O O O Ca Mo O O O O Ca Mo O O O O Ca Mo O O O O Ca Mo O O O O Ca Mo O O O O Ca Mo O O O O O Zn O O Zn O Mo Mo O O O O Mo Mo O Zn O O Zn O O O O Zn Zn O O O O Zn O O Zn O Mo Mo O O O O Mo Mo O Zn O O Zn O O O O Zn Zn O O O O Zn O O Zn O Mo Mo O O O O Mo Mo O Zn O O Zn O O O O Zn Zn O", "substrate_atoms": 84, "positions_from_the_learned_potential_A": [[0.88, 4.06, 7.45], [-0.88, 6.37, 7.45], [2.6, 2.6, 8.47], [-0.0, 0.0, 8.42], [3.92, 4.32, 9.32], [-3.93, 6.1, 9.32], [1.26, 3.45, 10.26], [-1.25, 6.97, 10.26], [-2.61, 5.21, 11.2], [-0.0, 2.6, 11.2], [-0.8, 9.06, 12.17], [0.8, 1.36, 12.17], [-1.81, 6.55, 13.08], [1.81, 3.87, 13.08], [0.0, 0.0, 14.05], [2.6, 2.6, 14.05], [1.34, 1.81, 15.02], [-1.34, 8.61, 15.02], [-1.34, 6.01, 15.91], [1.34, 4.41, 15.91], [0.0, 2.6, 16.88], [-2.6, 5.21, 16.88], [-3.4, 6.47, 17.84], [3.4, 3.95, 17.84], [0.8, 3.95, 18.73], [-0.8, 6.47, 18.73], [2.6, 2.6, 19.7], [0.0, 0.0, 19.7], [3.95, 4.41, 20.67], [-3.95, 6.01, 20.67], [1.24, 3.41, 21.57], [-1.25, 7.0, 21.59], [-2.61, 5.21, 22.54], [0.0, 2.61, 22.55], [-0.86, 9.05, 23.52], [0.85, 1.36, 23.51], [-1.72, 6.52, 24.43], [1.72, 3.89, 24.35], [5.17, 5.2, 25.39], [2.58, 2.61, 25.26], [1.41, 1.74, 26.26], [-1.52, 8.68, 26.3], [0.88, 9.27, 7.45], [-0.88, 1.16, 7.45], [2.6, 7.81, 8.47], [-0.0, 5.21, 8.42], [-1.29, 4.32, 9.32], [1.28, 6.1, 9.32], [1.26, 8.66, 10.26], [-1.25, 1.76, 10.26], [2.6, 5.21, 11.2], [-0.0, 7.81, 11.2], [-0.8, 3.85, 12.17], [0.8, 6.57, 12.17], [3.4, 6.55, 13.08], [-3.4, 3.87, 13.08], [0.0, 5.21, 14.05], [-2.6, 2.6, 14.05], [1.34, 7.01, 15.02], [-1.34, 3.4, 15.02], [3.87, 6.01, 15.91], [-3.87, 4.41, 15.91], [0.0, 7.81, 16.88], [2.6, 5.21, 16.88], [1.81, 6.47, 17.84], [-1.81, 3.95, 17.84], [0.8, 9.16, 18.73], [-0.8, 1.26, 18.73], [-2.6, 2.6, 19.7], [0.0, 5.21, 19.7], [-1.26, 4.41, 20.67], [1.26, 6.01, 20.67], [1.25, 8.62, 21.59], [-1.24, 1.8, 21.58], [2.6, 5.21, 22.52], [-0.0, 7.82, 22.56], [-0.86, 3.84, 23.51], [0.85, 6.59, 23.52], [3.47, 6.51, 24.38], [-3.49, 3.91, 24.43], [0.03, 5.21, 25.39], [-2.6, 2.6, 25.26], [1.48, 6.99, 26.3], [-1.41, 3.44, 26.26], [3.73, 6.63, 48.55], [-1.32, 4.6, 48.13], [0.82, 6.57, 48.06], [-2.29, 2.98, 47.89], [-3.92, 5.87, 48.12], [-0.84, 9.08, 48.06], [-2.85, 7.41, 47.72], [1.45, 3.79, 48.11], [4.79, 5.5, 47.67], [0.32, 5.03, 47.5], [2.3, 8.09, 46.13], [-2.0, 7.2, 46.06], [4.59, 5.81, 45.93], [0.32, 4.96, 45.72], [-2.92, 2.93, 44.37], [-2.31, 7.55, 44.35], [-4.11, 4.14, 43.96], [4.92, 5.46, 44.09], [1.22, 1.95, 43.94], [3.24, 4.03, 43.96], [0.08, 5.16, 43.84], [-1.34, 3.43, 43.74], [1.8, 6.57, 43.69], [-1.24, 6.54, 43.4], [4.42, 6.0, 42.31], [2.61, 5.19, 42.27], [0.01, 2.59, 42.27], [0.81, 4.39, 42.22], [1.24, 9.04, 41.13], [1.37, 1.74, 40.78], [3.35, 3.88, 40.76], [-0.02, 0.03, 40.73], [-1.2, 3.3, 40.61], [2.03, 6.37, 40.59], [0.2, 4.97, 40.5], [-1.04, 6.4, 40.37], [2.34, 8.06, 40.17], [-2.32, 7.54, 40.04], [-0.09, 0.1, 38.83], [0.6, 4.6, 38.65], [2.04, 8.36, 38.46], [-2.47, 7.65, 38.29], [4.97, 5.43, 37.07], [0.3, 4.9, 36.94], [3.69, 6.58, 36.75], [-2.78, 2.79, 36.62], [-1.38, 4.47, 36.5], [0.62, 6.59, 36.52], [-2.54, 7.73, 36.39], [-3.94, 6.01, 36.33], [-0.72, 9.09, 36.35], [1.39, 3.91, 35.98], [1.84, 8.58, 34.89], [0.03, 7.77, 34.85], [-2.58, 5.17, 34.85], [-1.78, 6.97, 34.8], [3.87, 6.42, 33.71], [-1.21, 4.32, 33.37], [0.77, 6.46, 33.34], [-2.6, 2.61, 33.31], [-3.78, 5.88, 33.19], [-0.55, 8.95, 33.17], [-2.38, 7.55, 33.08], [1.59, 3.77, 32.95], [4.97, 5.44, 32.76], [0.3, 4.91, 32.62], [-2.92, 2.96, 31.45], [-1.94, 7.08, 31.26], [4.68, 5.74, 31.04], [0.15, 5.02, 30.89], [-2.85, 2.88, 29.7], [-2.27, 7.43, 29.56], [-3.99, 4.04, 29.03], [-0.16, 0.16, 29.18], [1.24, 1.88, 29.19], [3.33, 3.92, 29.24], [0.12, 5.12, 28.99], [-1.23, 3.31, 29.12], [1.89, 6.47, 29.16], [-1.26, 6.4, 28.54], [4.37, 5.97, 27.49], [2.65, 5.15, 27.64], [0.0, 2.58, 27.57], [0.91, 4.39, 27.42]], "relaxed_positions_A": [[0.88, 4.06, 7.45], [-0.88, 6.37, 7.45], [2.6, 2.6, 8.47], [-0.0, 0.0, 8.42], [3.92, 4.32, 9.32], [-3.93, 6.1, 9.32], [1.26, 3.45, 10.26], [-1.25, 6.97, 10.26], [-2.61, 5.21, 11.2], [0.0, 2.6, 11.2], [-0.8, 9.06, 12.17], [0.8, 1.36, 12.17], [-1.81, 6.55, 13.08], [1.81, 3.87, 13.08], [0.0, 0.0, 14.05], [2.6, 2.6, 14.05], [1.34, 1.81, 15.02], [-1.34, 8.61, 15.02], [-1.34, 6.01, 15.91], [1.34, 4.41, 15.91], [0.0, 2.6, 16.88], [-2.6, 5.21, 16.88], [-3.4, 6.47, 17.84], [3.4, 3.95, 17.84], [0.8, 3.95, 18.73], [-0.8, 6.47, 18.73], [2.6, 2.6, 19.7], [0.0, 0.0, 19.7], [3.95, 4.41, 20.67], [-3.95, 6.01, 20.67], [1.24, 3.41, 21.56], [-1.24, 7.0, 21.58], [-2.61, 5.21, 22.54], [0.0, 2.6, 22.54], [-0.86, 9.04, 23.51], [0.85, 1.37, 23.5], [-1.71, 6.52, 24.39], [1.71, 3.89, 24.33], [5.17, 5.21, 25.38], [2.59, 2.61, 25.23], [1.42, 1.74, 26.24], [-1.52, 8.68, 26.28], [0.88, 9.27, 7.45], [-0.88, 1.16, 7.45], [2.6, 7.81, 8.47], [-0.0, 5.21, 8.42], [-1.29, 4.32, 9.32], [1.28, 6.1, 9.32], [1.26, 8.66, 10.26], [-1.25, 1.76, 10.26], [2.6, 5.21, 11.2], [0.0, 7.81, 11.2], [-0.8, 3.85, 12.17], [0.8, 6.57, 12.17], [3.4, 6.55, 13.08], [-3.4, 3.87, 13.08], [0.0, 5.21, 14.05], [-2.6, 2.6, 14.05], [1.34, 7.01, 15.02], [-1.34, 3.4, 15.02], [3.87, 6.01, 15.91], [-3.87, 4.41, 15.91], [0.0, 7.81, 16.88], [2.6, 5.21, 16.88], [1.81, 6.47, 17.84], [-1.81, 3.95, 17.84], [0.8, 9.16, 18.73], [-0.8, 1.26, 18.73], [-2.6, 2.6, 19.7], [0.0, 5.21, 19.7], [-1.26, 4.41, 20.67], [1.26, 6.01, 20.67], [1.24, 8.62, 21.58], [-1.24, 1.8, 21.56], [2.6, 5.21, 22.51], [-0.0, 7.81, 22.55], [-0.86, 3.84, 23.5], [0.86, 6.59, 23.51], [3.48, 6.51, 24.34], [-3.49, 3.91, 24.4], [0.04, 5.21, 25.38], [-2.59, 2.6, 25.23], [1.5, 6.98, 26.28], [-1.41, 3.44, 26.24], [3.74, 6.63, 48.54], [-1.32, 4.6, 48.12], [0.82, 6.57, 48.05], [-2.29, 2.97, 47.88], [-3.92, 5.86, 48.11], [-0.84, 9.08, 48.04], [-2.85, 7.41, 47.71], [1.45, 3.78, 48.1], [4.8, 5.49, 47.66], [0.32, 5.02, 47.49], [2.3, 8.08, 46.11], [-1.99, 7.2, 46.05], [4.59, 5.81, 45.92], [0.32, 4.95, 45.71], [-2.92, 2.93, 44.36], [-2.31, 7.54, 44.34], [-4.11, 4.14, 43.95], [4.93, 5.45, 44.08], [1.22, 1.95, 43.93], [3.25, 4.03, 43.95], [0.08, 5.16, 43.82], [-1.34, 3.42, 43.73], [1.8, 6.57, 43.68], [-1.24, 6.54, 43.39], [4.42, 5.99, 42.3], [2.61, 5.19, 42.25], [0.01, 2.58, 42.26], [0.81, 4.38, 42.21], [1.25, 9.04, 41.12], [1.38, 1.73, 40.77], [3.35, 3.88, 40.75], [-0.02, 0.03, 40.72], [-1.19, 3.3, 40.6], [2.04, 6.36, 40.58], [0.21, 4.96, 40.49], [-1.04, 6.39, 40.36], [2.34, 8.06, 40.16], [-2.32, 7.53, 40.03], [-0.09, 0.1, 38.81], [0.6, 4.6, 38.64], [2.04, 8.36, 38.45], [-2.47, 7.65, 38.28], [4.97, 5.42, 37.06], [0.3, 4.9, 36.93], [3.7, 6.57, 36.74], [-2.77, 2.78, 36.6], [-1.37, 4.46, 36.49], [0.62, 6.59, 36.51], [-2.54, 7.73, 36.37], [-3.94, 6.01, 36.32], [-0.72, 9.08, 36.34], [1.39, 3.91, 35.97], [1.84, 8.58, 34.88], [0.03, 7.77, 34.84], [-2.57, 5.17, 34.84], [-1.77, 6.96, 34.79], [3.87, 6.41, 33.7], [-1.21, 4.32, 33.35], [0.77, 6.46, 33.33], [-2.6, 2.61, 33.3], [-3.77, 5.88, 33.18], [-0.55, 8.95, 33.16], [-2.37, 7.54, 33.07], [1.59, 3.77, 32.94], [4.97, 5.43, 32.74], [0.31, 4.91, 32.61], [-2.91, 2.94, 31.44], [-1.94, 7.08, 31.24], [4.68, 5.74, 31.03], [0.15, 5.03, 30.87], [-2.85, 2.87, 29.69], [-2.27, 7.43, 29.54], [-4.0, 4.04, 29.04], [-0.17, 0.17, 29.17], [1.23, 1.89, 29.17], [3.32, 3.92, 29.22], [0.12, 5.12, 28.98], [-1.23, 3.3, 29.1], [1.89, 6.46, 29.14], [-1.27, 6.4, 28.52], [4.37, 5.96, 27.46], [2.64, 5.16, 27.63], [0.01, 2.58, 27.57], [0.91, 4.39, 27.39]], "largest_force_eV_per_A": 0.069}, "run_times": ["structure search with the learned potential PET-MAD and D3 (168 atoms): 558 s on 16 vCPUs (Intel Xeon).", "r²SCAN+rVV10 potentials and edges of a bulk crystal in our DFT code, 2 runs (12 to 28 atoms): 6 to 9 s each on 16 vCPUs (AMD EPYC).", "HSE06 band edges of a bulk crystal in our DFT code (12 atoms): 10 s on 16 vCPUs (AMD EPYC).", "HSE06 band edges of a bulk crystal in our DFT code (28 atoms): 12 s on 60 vCPUs (AMD EPYC).", "r²SCAN+rVV10 relaxation of a slab in our DFT code, 7 runs (84 to 168 atoms): 53 to 580 s each on 16 vCPUs (AMD EPYC).", "r²SCAN+rVV10 single point of a slab in our DFT code, 7 runs (84 to 168 atoms): 64 to 269 s each on 16 vCPUs (AMD EPYC)."]}